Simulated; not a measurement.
{"material": "P-1 Ca₂V₂O₇(001) on R3m MoS₂(0001)", "family": "junctions of semiconductors and insulators", "design": {"substrate": "MoS2 R3m", "film": "Ca2V2O7", "fit": 1}, "method": "One abrupt interface between two stoichiometric slabs in vacuum, at 0 K, with the film strained to the substrate. Indices are on the axes of each space group's standard setting. Each crystal was relaxed beforehand in r²SCAN+rVV10 in VASP. The learned potential PET-MAD ranked its faces and endings, and with D3 chose the arrangement, and but for magnetic metals and some other magnets set the film's thinning and inner displacements and each slab's far face, which DFT holds as they are. r²SCAN+rVV10 in our DFT code (PAW, 480 eV, dipole correction) relaxed up to 6 Å on each side of the interface, and the same atoms of each slab alone, for up to three pairs of endings. The values are those of the pair with the highest work of separation less the cost of its two cuts, which is the potential's less what the bare slabs gain in DFT. Band edges are those of the unstrained bulk crystals in HSE06, plus any spin–orbit shift from r²SCAN in VASP, lined up by the atoms' potentials in each slab's middle, and followed to the interface along any field there.", "check_against_measurements": {"summary": "The valence offsets were compared with published measurements on 103 pairs, whatever face was measured, and the conduction offsets on 40, many of them derived from measured gaps. They were 0.91 and 0.93 eV off (root mean square). Half of the valence offsets were within 0.38 eV, but 19 missed by over 1 eV, and the worst by 3.9 eV. Sorted afterwards, those with a face that is said to be made neutral by a partly filled plane, or with a warning of a field, did no better than predicting no change, and those with a gap of over 6 eV were about 1.2 eV off. The work and the dipole are unchecked. About a fifth of the library was added after this comparison: most of its magnets, ordered alloys and semimetals, every crystal of over 24 atoms, and those with Pr, Nd or a noble gas.", "properties": {"valence offset": {"bar": "missed, with a mean error in a change of 0.92 eV, against a bar of 0.35 and 1.76 for predicting no change", "least_change_taken_as_resolved": "0.95 eV"}, "conduction offset": {"bar": "missed, with a mean error in a change of 0.70 eV, against a bar of 0.35 and 1.42 for predicting no change", "least_change_taken_as_resolved": "0.95 eV"}}}, "known_limit": "Our DFT code often warns that a k-mesh, which is shifted off Γ, lacks the crystal's symmetry. For 107 bulk crystals with that warning, the HSE06 gaps were within 0.1 eV of VASP's. Its effect on the slabs is untested.", "warnings": ["Nothing tests how far the two crystals would react in time, or whether this interface could be grown. Other faces, endings or oxygen contents can give very different values."], "substrate": {"formula": "MoS2", "space_group": "R3m", "lattice_lengths_A": [3.178, 3.178, 18.608], "face": "(0001)", "cells_in_the_ending": 1, "outer_planes_before_relaxing": "S, Mo at 1.6 Å", "on_the_relaxed_bare_face": "each element's outermost atom lies at a depth of 0.0 Å for S and 1.6 Å for Mo", "hse06_gap_eV": 1.41, "r2scan_rvv10_gap_without_spin_orbit_coupling_eV": 1.02, "spin_orbit_coupling_included": true, "bare_ionisation_energy_eV": 5.74, "bare_electron_affinity_eV": 4.33}, "film": {"formula": "Ca2V2O7", "space_group": "P-1", "lattice_lengths_A": [6.649, 6.915, 6.995], "face": "(001)", "cells_in_the_ending": 1, "outer_planes_before_relaxing": "O, CaO₂ at 0.5 Å, CaVO at 1.1 Å, VO at 1.8 Å", "on_the_relaxed_bare_face": "each element's outermost atom lies at a depth of 0.0 Å for O, 0.8 Å for Ca and 1.2 Å for V", "note": "The lattice lengths are the unstrained crystal's, and the bare levels the strained film's.", "hse06_gap_eV": 4.51, "r2scan_rvv10_gap_without_spin_orbit_coupling_eV": 3.19, "spin_orbit_coupling_included": false, "bare_ionisation_energy_eV": 7.85, "bare_electron_affinity_eV": 3.34}, "fit": "2 cells of Ca₂V₂O₇(001) on 10 of MoS₂(0001), with [100] along [1-210], in 87.4 Å² and 252 atoms; the film is strained by +0.2% and −4.4% in the plane and +2.2% along its normal", "values": {"valence_offset_eV": -1.98, "conduction_offset_eV": 1.12, "work_of_separation_J_per_m2": 0.36, "shortest_distance_across_A": 2.83, "interface_dipole_eV": 0.14, "alignment": "straddling (type I), with the lower conduction edge in MoS₂ and the higher valence edge in MoS₂"}, "standard_errors": {}, "definitions": {"valence_offset_eV": "The film's valence edge less the substrate's.", "conduction_offset_eV": "The film's conduction edge less the substrate's.", "work_of_separation_J_per_m2": "The energy to part the interface into two relaxed slabs, with the film still strained.", "shortest_distance_across_A": "The shortest distance between an atom of the substrate and one of the film.", "interface_dipole_eV": "How far joining raises the film's levels against the substrate's, from where a common vacuum level puts them."}, "search": ["the learned potential PET-MAD, with D3's dispersion, relaxed 32 placings of 2 pairs of endings, and has a work of separation of 0.45 J/m² for this one", "MoS₂ ends, before relaxing and in one cell of its face, in S, Mo at 1.6 Å", "Ca₂V₂O₇ ends, before relaxing and in one cell of its face, in O, CaO₂ at 0.5 Å, CaVO at 1.1 Å, VO at 1.8 Å"], "other_endings": ["in the same DFT with Ca₂V₂O₇ ending in O, O₂ at 1.3 Å, V at 1.8 Å, CaVO at 2.4 Å (the cut goes through a plane of VO₂, and leaves it partly filled, with O), which ranks 0.08 J/m² behind: valence offset −2.80 eV, conduction offset +0.30 eV, dipole +0.16 eV and work of separation 0.27 J/m², with a bare ionisation energy of 8.69 eV for Ca₂V₂O₇ and O–S nearest across (its joined cell's furthest atom, of O, moved 1.88 Å; less sure, for a rearranged joined cell and a rearranged bare slab)"], "bonding": "shortest distance across 2.83 Å (O–S, the film's atom first); contacts within 1.17 times their covalent radii and 0.7 Å of both atoms' shortest: Ca–S 2.3 per nm² at 3.09–3.13 Å", "structure": {"cell_A": [[-6.355, 0.0, 0.0], [-1.589, -13.759, 0.0], [0.0, 0.0, 56.0]], "symbols": "S Mo S S Mo S S Mo S S Mo S S Mo S S Mo S S Mo S S Mo S S Mo S S Mo S S Mo S S Mo S S Mo S S Mo S S Mo S S Mo S S Mo S S Mo S S Mo S S Mo S S Mo S S Mo S S Mo S S Mo S S Mo S S Mo S S Mo S S Mo S S Mo S S Mo S S Mo S S Mo S S Mo S S Mo S S Mo S S Mo S S Mo S S Mo S S Mo S S Mo S O O Ca O O Ca V V O O O O O O V V Ca O O Ca O O O O Ca O O Ca V V O O O O O O V V Ca O O Ca O O O O Ca O O Ca V V O O O O O O V V Ca O O Ca O O O O Ca O O Ca V V O O O O O O V V Ca O O Ca O O O O Ca O O Ca V V O O O O O O V V Ca O O Ca O O O O Ca O O Ca V V O O O O O O V V Ca O O Ca O O", "substrate_atoms": 120, "positions_from_the_learned_potential_A": [[-4.77, -10.08, 6.98], [-4.77, -8.25, 8.53], [-4.77, -10.08, 10.09], [-6.36, -11.01, 13.12], [-6.36, -9.17, 14.68], [-6.36, -11.01, 16.23], [-6.36, -9.17, 19.32], [-4.77, -10.09, 20.88], [-6.36, -9.17, 22.43], [-4.76, -10.1, 25.44], [-4.76, -8.26, 26.99], [-4.75, -10.09, 28.55], [-1.59, -10.08, 6.98], [-1.59, -8.25, 8.53], [-1.59, -10.08, 10.09], [-3.18, -11.01, 13.12], [-3.18, -9.17, 14.68], [-3.18, -11.01, 16.23], [-3.18, -9.17, 19.32], [-1.59, -10.09, 20.88], [-3.18, -9.17, 22.43], [-1.59, -10.1, 25.44], [-1.59, -8.26, 26.98], [-1.59, -10.08, 28.55], [-3.18, -7.33, 6.98], [-3.18, -5.5, 8.53], [-3.18, -7.33, 10.09], [-4.77, -8.26, 13.12], [-4.77, -6.42, 14.68], [-4.77, -8.26, 16.23], [-4.77, -6.42, 19.32], [-3.18, -7.34, 20.88], [-4.77, -6.42, 22.43], [-3.17, -7.34, 25.42], [-3.16, -5.52, 26.98], [-3.16, -7.34, 28.53], [-4.77, -4.58, 6.98], [-4.77, -2.74, 8.53], [-4.77, -4.58, 10.09], [-6.36, -5.5, 13.12], [-6.36, -3.67, 14.68], [-6.36, -5.5, 16.23], [-6.36, -3.67, 19.32], [-4.77, -4.59, 20.88], [-6.36, -3.67, 22.43], [-4.76, -4.59, 25.45], [-4.75, -2.75, 27.0], [-4.75, -4.6, 28.54], [-6.36, -7.33, 6.98], [-6.36, -5.5, 8.53], [-6.36, -7.33, 10.09], [-1.59, -8.26, 13.12], [-1.59, -6.42, 14.68], [-1.59, -8.26, 16.23], [-1.59, -6.42, 19.32], [-6.36, -7.34, 20.88], [-1.59, -6.42, 22.43], [-6.35, -7.34, 25.43], [-6.35, -5.52, 26.99], [-6.36, -7.35, 28.54], [-1.59, -4.58, 6.98], [-1.59, -2.74, 8.53], [-1.59, -4.58, 10.09], [-3.18, -5.5, 13.12], [-3.18, -3.67, 14.68], [-3.18, -5.5, 16.23], [-3.18, -3.67, 19.32], [-1.59, -4.59, 20.88], [-3.18, -3.67, 22.43], [-1.57, -4.59, 25.44], [-1.57, -2.75, 26.99], [-1.58, -4.58, 28.55], [-3.18, -1.83, 6.98], [-4.77, -13.75, 8.53], [-3.18, -1.82, 10.09], [-4.77, -2.75, 13.12], [-4.77, -0.92, 14.68], [-4.77, -2.75, 16.23], [-4.77, -0.92, 19.32], [-3.18, -1.83, 20.88], [-4.77, -0.92, 22.43], [-3.16, -1.83, 25.44], [-3.15, -0.0, 27.01], [-3.15, -1.85, 28.55], [-6.36, -1.83, 6.98], [-1.59, -13.75, 8.53], [-6.36, -1.82, 10.09], [-1.59, -2.75, 13.12], [-1.59, -0.92, 14.68], [-1.59, -2.75, 16.23], [-1.59, -0.92, 19.32], [-6.36, -1.83, 20.88], [-1.59, -0.92, 22.43], [-6.33, -1.82, 25.45], [-7.94, -13.76, 27.01], [-6.33, -1.83, 28.56], [-3.18, -12.83, 6.98], [-3.18, -11.0, 8.53], [-3.18, -12.83, 10.09], [-4.77, -13.76, 13.12], [-4.77, -11.92, 14.68], [-4.77, -13.76, 16.23], [-4.77, -11.92, 19.32], [-3.18, -12.84, 20.88], [-4.77, -11.92, 22.43], [-3.16, -12.84, 25.45], [-3.17, -11.02, 27.0], [-3.17, -12.83, 28.57], [-6.36, -12.83, 6.98], [-6.36, -11.0, 8.53], [-6.36, -12.83, 10.09], [-1.59, -13.76, 13.12], [-1.59, -11.92, 14.68], [-7.94, -13.76, 16.23], [-1.59, -11.92, 19.32], [-6.36, -12.84, 20.88], [-1.59, -11.92, 22.43], [-6.34, -12.84, 25.46], [-6.35, -11.0, 27.0], [-6.34, -12.83, 28.55], [-1.52, -11.46, 49.02], [-6.43, -9.13, 48.39], [-6.92, -6.82, 48.22], [-4.31, -11.25, 48.42], [-4.72, -6.8, 48.39], [-4.16, -8.99, 47.81], [-7.32, -10.49, 47.81], [-4.8, -12.45, 47.45], [-2.54, -6.73, 47.16], [-2.25, -9.89, 46.88], [-6.42, -11.68, 46.8], [-6.83, -7.35, 45.92], [-4.71, -9.12, 45.61], [-4.36, -12.18, 45.57], [-2.15, -6.4, 45.33], [-5.96, -8.33, 44.8], [-2.81, -9.96, 44.58], [-2.02, -12.11, 44.56], [-2.64, -7.55, 44.26], [-6.18, -11.83, 44.24], [-6.88, -9.55, 44.02], [-5.33, -7.33, 43.59], [-4.42, -11.64, 42.66], [-2.95, -9.42, 42.21], [-3.59, -7.14, 42.06], [-7.2, -11.44, 42.04], [-1.41, -6.87, 41.68], [-6.99, -9.07, 41.64], [-3.86, -10.64, 41.41], [-7.68, -12.55, 40.92], [-5.42, -6.76, 40.74], [-5.11, -9.92, 40.54], [-2.93, -11.59, 40.29], [-3.4, -7.49, 39.55], [-1.23, -9.15, 39.3], [-7.27, -12.32, 39.09], [-5.01, -6.52, 38.92], [-2.48, -8.43, 38.42], [-5.7, -10.01, 38.2], [-4.92, -12.2, 38.16], [-5.49, -7.64, 37.79], [-2.75, -11.93, 37.78], [-3.39, -9.66, 37.62], [-1.92, -7.44, 37.17], [-7.36, -11.74, 36.24], [-5.81, -9.52, 35.81], [-6.51, -7.24, 35.62], [-3.71, -11.51, 35.58], [-4.32, -6.94, 35.28], [-3.51, -9.09, 35.27], [-6.73, -10.75, 35.03], [-4.22, -12.65, 34.5], [-2.0, -6.9, 34.29], [-1.63, -9.96, 34.22], [-5.86, -11.72, 33.89], [-6.29, -7.48, 33.14], [-4.06, -9.21, 32.98], [-3.76, -12.32, 32.67], [-1.51, -6.63, 32.44], [-5.35, -8.56, 32.1], [-2.15, -10.09, 32.0], [-1.53, -12.3, 31.53], [-2.0, -7.8, 31.43], [-5.68, -12.13, 31.53], [-6.25, -9.87, 31.43], [-4.77, -7.53, 30.93], [-0.73, -4.58, 49.02], [-5.64, -2.25, 48.39], [-7.72, -13.7, 48.22], [-3.51, -4.37, 48.42], [-5.51, -13.68, 48.39], [-3.36, -2.11, 47.81], [-6.52, -3.61, 47.81], [-4.0, -5.57, 47.45], [-3.34, -13.61, 47.16], [-1.46, -3.01, 46.88], [-5.63, -4.8, 46.8], [-6.03, -0.47, 45.92], [-3.91, -2.24, 45.61], [-3.56, -5.3, 45.57], [-2.94, -13.28, 45.33], [-5.16, -1.45, 44.8], [-2.02, -3.08, 44.58], [-1.22, -5.24, 44.56], [-1.84, -0.67, 44.26], [-5.39, -4.95, 44.24], [-6.09, -2.67, 44.02], [-4.53, -0.45, 43.59], [-3.62, -4.76, 42.66], [-2.15, -2.54, 42.21], [-2.79, -0.26, 42.06], [-6.41, -4.56, 42.04], [-2.2, -13.75, 41.68], [-6.2, -2.19, 41.64], [-3.06, -3.76, 41.41], [-6.89, -5.68, 40.92], [-6.22, -13.64, 40.74], [-4.31, -3.04, 40.54], [-2.14, -4.71, 40.29], [-2.61, -0.61, 39.55], [-0.44, -2.27, 39.3], [-6.48, -5.44, 39.09], [-5.8, -13.4, 38.92], [-1.69, -1.55, 38.42], [-4.91, -3.13, 38.2], [-4.13, -5.32, 38.16], [-4.69, -0.76, 37.79], [-1.95, -5.05, 37.78], [-2.59, -2.78, 37.62], [-1.12, -0.56, 37.17], [-6.56, -4.86, 36.24], [-5.02, -2.64, 35.81], [-5.73, -0.36, 35.61], [-2.91, -4.63, 35.58], [-3.55, -0.06, 35.28], [-2.72, -2.2, 35.26], [-5.94, -3.87, 35.03], [-3.4, -5.77, 34.51], [-1.23, -0.03, 34.28], [-0.84, -3.09, 34.23], [-5.05, -4.84, 33.9], [-5.54, -0.62, 33.14], [-3.28, -2.31, 32.98], [-2.94, -5.43, 32.68], [-2.33, -13.51, 32.42], [-4.59, -1.68, 32.1], [-1.38, -3.23, 32.01], [-0.71, -5.42, 31.53], [-1.24, -0.92, 31.41], [-4.87, -5.26, 31.56], [-5.47, -3.01, 31.44], [-4.05, -0.64, 30.92]], "relaxed_positions_A": [[-4.77, -10.08, 6.98], [-4.77, -8.25, 8.53], [-4.77, -10.08, 10.09], [-6.36, -11.01, 13.12], [-6.36, -9.17, 14.68], [-6.36, -11.01, 16.23], [-6.36, -9.17, 19.32], [-4.77, -10.09, 20.88], [-6.36, -9.17, 22.43], [-4.76, -10.09, 25.46], [-4.76, -8.25, 27.0], [-4.75, -10.08, 28.56], [-1.59, -10.08, 6.98], [-1.59, -8.25, 8.53], [-1.59, -10.08, 10.09], [-3.18, -11.01, 13.12], [-3.18, -9.17, 14.68], [-3.18, -11.01, 16.23], [-3.18, -9.17, 19.32], [-1.59, -10.09, 20.88], [-3.18, -9.17, 22.43], [-1.58, -10.1, 25.45], [-1.58, -8.25, 26.99], [-1.59, -10.08, 28.56], [-3.18, -7.33, 6.98], [-3.18, -5.5, 8.53], [-3.18, -7.33, 10.09], [-4.77, -8.26, 13.12], [-4.77, -6.42, 14.68], [-4.77, -8.26, 16.23], [-4.77, -6.42, 19.32], [-3.18, -7.34, 20.88], [-4.77, -6.42, 22.43], [-3.17, -7.34, 25.44], [-3.16, -5.51, 26.99], [-3.16, -7.34, 28.54], [-4.77, -4.58, 6.98], [-4.77, -2.74, 8.53], [-4.77, -4.58, 10.09], [-6.36, -5.5, 13.12], [-6.36, -3.67, 14.68], [-6.36, -5.5, 16.23], [-6.36, -3.67, 19.32], [-4.77, -4.59, 20.88], [-6.36, -3.67, 22.43], [-4.76, -4.58, 25.45], [-4.75, -2.75, 27.01], [-4.75, -4.6, 28.55], [-6.36, -7.33, 6.98], [-6.36, -5.5, 8.53], [-6.36, -7.33, 10.09], [-1.59, -8.26, 13.12], [-1.59, -6.42, 14.68], [-1.59, -8.26, 16.23], [-1.59, -6.42, 19.32], [-6.36, -7.34, 20.88], [-1.59, -6.42, 22.43], [-6.34, -7.34, 25.44], [-6.35, -5.51, 27.0], [-6.36, -7.34, 28.55], [-1.59, -4.58, 6.98], [-1.59, -2.74, 8.53], [-1.59, -4.58, 10.09], [-3.18, -5.5, 13.12], [-3.18, -3.67, 14.68], [-3.18, -5.5, 16.23], [-3.18, -3.67, 19.32], [-1.59, -4.59, 20.88], [-3.18, -3.67, 22.43], [-1.57, -4.59, 25.44], [-1.57, -2.75, 26.99], [-1.58, -4.58, 28.55], [-3.18, -1.83, 6.98], [-4.77, -13.75, 8.53], [-3.18, -1.82, 10.09], [-4.77, -2.75, 13.12], [-4.77, -0.92, 14.68], [-4.77, -2.75, 16.23], [-4.77, -0.92, 19.32], [-3.18, -1.83, 20.88], [-4.77, -0.92, 22.43], [-3.16, -1.83, 25.45], [-3.16, -0.0, 27.02], [-3.14, -1.85, 28.55], [-6.36, -1.83, 6.98], [-1.59, -13.75, 8.53], [-6.36, -1.82, 10.09], [-1.59, -2.75, 13.12], [-1.59, -0.92, 14.68], [-1.59, -2.75, 16.23], [-1.59, -0.92, 19.32], [-6.36, -1.83, 20.88], [-1.59, -0.92, 22.43], [-6.33, -1.82, 25.45], [-7.93, -13.76, 27.02], [-6.34, -1.84, 28.56], [-3.18, -12.83, 6.98], [-3.18, -11.0, 8.53], [-3.18, -12.83, 10.09], [-4.77, -13.76, 13.12], [-4.77, -11.92, 14.68], [-4.77, -13.76, 16.23], [-4.77, -11.92, 19.32], [-3.18, -12.84, 20.88], [-4.77, -11.92, 22.43], [-3.17, -12.85, 25.47], [-3.17, -11.01, 27.01], [-3.17, -12.84, 28.58], [-6.36, -12.83, 6.98], [-6.36, -11.0, 8.53], [-6.36, -12.83, 10.09], [-1.59, -13.76, 13.12], [-1.59, -11.92, 14.68], [-7.94, -13.76, 16.23], [-1.59, -11.92, 19.32], [-6.36, -12.84, 20.88], [-1.59, -11.92, 22.43], [-6.34, -12.84, 25.47], [-6.34, -11.0, 27.01], [-6.34, -12.82, 28.56], [-1.53, -11.46, 49.04], [-6.44, -9.13, 48.4], [-6.93, -6.82, 48.24], [-4.31, -11.25, 48.44], [-4.73, -6.8, 48.4], [-4.16, -8.99, 47.83], [-7.32, -10.49, 47.83], [-4.8, -12.45, 47.46], [-2.55, -6.73, 47.18], [-2.26, -9.89, 46.89], [-6.43, -11.68, 46.82], [-6.83, -7.35, 45.93], [-4.71, -9.12, 45.62], [-4.36, -12.18, 45.59], [-2.15, -6.4, 45.35], [-5.96, -8.33, 44.81], [-2.82, -9.97, 44.6], [-2.02, -12.12, 44.58], [-2.64, -7.56, 44.27], [-6.19, -11.84, 44.25], [-6.89, -9.56, 44.03], [-5.33, -7.33, 43.61], [-4.42, -11.64, 42.68], [-2.95, -9.42, 42.23], [-3.59, -7.14, 42.07], [-7.21, -11.45, 42.06], [-1.41, -6.88, 41.69], [-7.0, -9.07, 41.65], [-3.86, -10.65, 41.42], [-7.69, -12.56, 40.93], [-5.43, -6.77, 40.76], [-5.11, -9.93, 40.55], [-2.94, -11.59, 40.3], [-3.41, -7.5, 39.56], [-1.24, -9.15, 39.31], [-7.27, -12.32, 39.11], [-5.01, -6.53, 38.93], [-2.48, -8.43, 38.44], [-5.71, -10.01, 38.21], [-4.93, -12.21, 38.18], [-5.49, -7.64, 37.81], [-2.75, -11.94, 37.79], [-3.39, -9.66, 37.64], [-1.92, -7.44, 37.19], [-7.36, -11.75, 36.26], [-5.81, -9.52, 35.83], [-6.5, -7.25, 35.64], [-3.72, -11.52, 35.59], [-4.32, -6.95, 35.29], [-3.51, -9.1, 35.29], [-6.74, -10.75, 35.05], [-4.22, -12.66, 34.51], [-1.98, -6.89, 34.31], [-1.63, -9.96, 34.24], [-5.87, -11.72, 33.91], [-6.29, -7.49, 33.17], [-4.06, -9.22, 33.01], [-3.78, -12.35, 32.69], [-1.5, -6.63, 32.46], [-5.35, -8.56, 32.12], [-2.16, -10.08, 32.01], [-1.53, -12.28, 31.57], [-1.99, -7.8, 31.44], [-5.69, -12.14, 31.54], [-6.25, -9.87, 31.46], [-4.77, -7.53, 30.95], [-0.73, -4.58, 49.04], [-5.64, -2.25, 48.4], [-7.72, -13.7, 48.24], [-3.52, -4.37, 48.44], [-5.52, -13.68, 48.4], [-3.37, -2.11, 47.83], [-6.53, -3.61, 47.83], [-4.01, -5.57, 47.46], [-3.34, -13.61, 47.18], [-1.46, -3.01, 46.89], [-5.63, -4.8, 46.82], [-6.04, -0.47, 45.93], [-3.92, -2.24, 45.62], [-3.57, -5.3, 45.59], [-2.95, -13.28, 45.35], [-5.17, -1.45, 44.81], [-2.02, -3.09, 44.6], [-1.23, -5.24, 44.58], [-1.85, -0.68, 44.27], [-5.39, -4.96, 44.25], [-6.09, -2.68, 44.03], [-4.54, -0.45, 43.61], [-3.63, -4.76, 42.68], [-2.16, -2.54, 42.23], [-2.8, -0.26, 42.07], [-6.41, -4.57, 42.06], [-2.21, -13.76, 41.69], [-6.2, -2.19, 41.65], [-3.07, -3.77, 41.42], [-6.89, -5.68, 40.93], [-6.22, -13.65, 40.76], [-4.32, -3.05, 40.55], [-2.14, -4.71, 40.3], [-2.61, -0.62, 39.56], [-0.44, -2.28, 39.31], [-6.48, -5.44, 39.11], [-5.81, -13.41, 38.93], [-1.69, -1.56, 38.44], [-4.91, -3.13, 38.21], [-4.13, -5.33, 38.18], [-4.7, -0.76, 37.81], [-1.96, -5.06, 37.79], [-2.6, -2.78, 37.64], [-1.13, -0.56, 37.19], [-6.57, -4.87, 36.26], [-5.02, -2.64, 35.83], [-5.72, -0.37, 35.63], [-2.92, -4.63, 35.6], [-3.54, -0.07, 35.29], [-2.72, -2.21, 35.28], [-5.94, -3.87, 35.05], [-3.4, -5.78, 34.52], [-1.21, -0.02, 34.3], [-0.84, -3.09, 34.24], [-5.06, -4.83, 33.91], [-5.53, -0.62, 33.17], [-3.27, -2.32, 33.0], [-2.96, -5.45, 32.7], [-2.32, -13.51, 32.45], [-4.58, -1.68, 32.12], [-1.38, -3.21, 32.02], [-0.71, -5.41, 31.57], [-1.23, -0.92, 31.43], [-4.87, -5.26, 31.56], [-5.47, -3.0, 31.46], [-4.03, -0.64, 30.95]], "largest_force_eV_per_A": 0.068}, "run_times": ["structure search with the learned potential PET-MAD and D3 (252 atoms): 648 s on 16 vCPUs (AMD EPYC).", "r²SCAN+rVV10 potentials and edges of a bulk crystal in our DFT code, 2 runs (3 to 22 atoms): 8 to 9 s each on 16 vCPUs (AMD EPYC).", "HSE06 band edges of a bulk crystal in our DFT code (3 atoms): 17 s on 16 vCPUs (AMD EPYC).", "HSE06 band edges of a bulk crystal in our DFT code (22 atoms): 12 s on 60 vCPUs (AMD EPYC).", "r²SCAN+rVV10 relaxation of a slab in our DFT code, 5 runs (120 to 252 atoms): 61 to 2,240 s each on 16 vCPUs (AMD EPYC).", "r²SCAN+rVV10 single point of a slab in our DFT code, 5 runs (120 to 252 atoms): 87 to 879 s each on 16 vCPUs (AMD EPYC, Intel Xeon)."]}